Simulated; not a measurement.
{"material": "amorphous Si₆₆La₃₄ oxide", "family": "silicate, aluminate and oxynitride glasses", "design": {"Al": 0, "Mg": 0, "Sr": 0, "La": 34, "Y": 0, "Sc": 0, "Ta": 0, "Ti": 0, "nitrogen": 0}, "nominal_atomic_percent": {"Si": 23.32, "La": 12.01, "O": 64.66}, "method": "One small cell of this glass, which a learned potential quenched from the melt. r²SCAN in the DFT code relaxed the atoms without spin, in a cell whose volume the potential had set, and HSE06 was run on the result. A gap lies between a cell's highest filled and lowest empty levels at Γ, so tail and defect states count. The formation energy is from the elements' crystals and O₂ and N₂ molecules, with no correction. The quench is many orders of magnitude faster than any real melt's, and the glass has no hydrogen or pores, so a deposited film may be denser or lighter. This composition may crystallise or unmix when it is really melted.", "check_against_measurements": "None of these values has been checked against measurements.", "atoms_in_the_cell": {"La": 10, "O": 53, "Si": 19}, "shows_crystalline_order": false, "formation_energy_ev_per_atom": -3.223, "r2scan_gap_ev": 4.815, "hse06_gap_ev": 6.14, "relaxation": {"converged": true, "steps": 8, "energy_change_ev": -0.112, "largest_force_left_ev_per_angstrom": 0.024}, "structure_from_the_learned_potential": {"cubic_cell_side_angstrom": 10.713, "positions_angstrom": {"La": [[2.268, 4.143, 3.512], [1.758, 2.266, 7.56], [2.266, 7.415, 5.713], [2.11, 0.526, 0.589], [8.562, 1.31, 2.532], [5.891, 9.104, 2.114], [5.323, 4.851, 1.268], [9.362, 0.094, 8.859], [8.083, 6.894, 10.094], [7.089, 8.733, 6.065]], "O": [[5.784, 4.29, 6.018], [8.464, 10.155, 4.881], [2.492, 10.541, 4.52], [1.614, 2.362, 5.111], [6.801, 7.707, 3.937], [3.484, 3.575, 7.181], [1.739, 7.378, 0.408], [9.543, 3.487, 2.37], [3.399, 0.407, 6.886], [4.501, 10.164, 9.009], [10.585, 6.892, 9.195], [8.649, 4.169, 10.656], [10.459, 8.266, 2.072], [3.441, 5.323, 5.169], [1.875, 0.062, 8.944], [0.016, 8.632, 4.684], [9.224, 6.64, 3.699], [8.748, 7.541, 7.499], [7.135, 10.189, 8.229], [4.371, 6.059, 7.438], [6.398, 8.93, 10.536], [2.766, 8.641, 7.522], [1.671, 5.089, 9.719], [5.835, 8.011, 8.199], [8.407, 1.526, 10.641], [3.478, 9.336, 0.942], [10.066, 2.493, 7.803], [4.642, 3.257, 3.002], [0.474, 6.411, 6.632], [3.832, 7.346, 9.749], [4.611, 1.376, 4.833], [1.173, 6.523, 3.656], [10.456, 5.69, 0.787], [10.575, 0.028, 1.04], [7.174, 5.076, 3.947], [4.277, 7.001, 1.625], [6.259, 3.112, 0.196], [6.004, 0.796, 2.616], [10.358, 10.365, 6.736], [7.64, 3.027, 8.541], [9.321, 8.903, 10.403], [4.84, 9.442, 5.284], [5.96, 5.835, 9.679], [2.855, 4.347, 1.216], [1.917, 1.69, 2.66], [9.261, 5.076, 8.046], [8.342, 3.696, 6.043], [0.508, 3.242, 0.42], [8.271, 9.772, 1.96], [10.684, 0.496, 4.135], [2.611, 2.524, 9.932], [7.331, 6.479, 1.693], [6.884, 2.548, 4.241]], "Si": [[10.599, 7.476, 3.48], [0.801, 6.308, 10.381], [9.993, 6.508, 7.667], [3.334, 7.762, 0.546], [7.659, 2.888, 10.184], [5.45, 1.983, 3.576], [3.911, 0.024, 5.362], [2.009, 3.796, 10.678], [9.668, 9.395, 1.201], [10.047, 10.074, 5.195], [1.506, 1.1, 4.101], [4.956, 6.725, 8.791], [7.053, 3.943, 5.102], [5.961, 9.448, 9.078], [3.099, 10.06, 8.147], [8.869, 3.559, 7.587], [7.665, 6.49, 3.292], [9.939, 4.113, 0.962], [4.278, 4.733, 6.452]]}}, "structure_relaxed_by_dft": {"cubic_cell_side_angstrom": 10.713, "positions_angstrom": {"La": [[2.232, 4.127, 3.528], [1.763, 2.227, 7.57], [2.274, 7.452, 5.701], [2.108, 0.544, 0.603], [8.533, 1.372, 2.435], [5.874, 9.106, 2.122], [5.297, 4.84, 1.283], [9.387, 0.073, 8.84], [8.091, 6.849, 10.086], [7.041, 8.637, 6.067]], "O": [[5.77, 4.296, 5.993], [8.485, 10.046, 5.084], [2.442, 10.553, 4.548], [1.561, 2.362, 5.129], [6.765, 7.68, 3.898], [3.455, 3.579, 7.153], [1.749, 7.377, 0.422], [9.469, 3.565, 2.336], [3.423, 0.404, 6.884], [4.541, 10.138, 9.011], [10.624, 6.924, 9.152], [8.656, 4.208, 10.601], [10.496, 8.354, 2.109], [3.441, 5.34, 5.158], [1.931, 0.063, 8.961], [0.06, 8.629, 4.73], [9.219, 6.707, 3.698], [8.765, 7.482, 7.455], [7.178, 10.132, 8.257], [4.392, 6.037, 7.448], [6.398, 8.906, 10.567], [2.803, 8.646, 7.516], [1.666, 5.083, 9.715], [5.858, 7.974, 8.23], [8.43, 1.564, 10.598], [3.464, 9.356, 0.926], [10.033, 2.439, 7.813], [4.615, 3.254, 3.018], [0.514, 6.377, 6.608], [3.824, 7.336, 9.758], [4.587, 1.358, 4.801], [1.175, 6.542, 3.626], [10.438, 5.737, 0.742], [10.54, 0.05, 0.953], [7.21, 5.082, 3.959], [4.296, 7.044, 1.626], [6.312, 3.106, 0.272], [5.984, 0.815, 2.587], [10.539, 10.408, 6.761], [7.606, 3.081, 8.534], [9.285, 8.862, 10.438], [4.781, 9.416, 5.211], [5.947, 5.811, 9.713], [2.834, 4.363, 1.231], [1.85, 1.686, 2.682], [9.344, 5.033, 8.013], [8.334, 3.674, 6.04], [0.492, 3.277, 0.457], [8.284, 9.808, 1.996], [10.623, 0.484, 4.141], [2.587, 2.534, 9.952], [7.355, 6.444, 1.681], [6.871, 2.554, 4.213]], "Si": [[10.613, 7.513, 3.491], [0.82, 6.327, 10.351], [10.035, 6.487, 7.637], [3.338, 7.779, 0.55], [7.661, 2.923, 10.166], [5.433, 1.98, 3.571], [3.883, 0.016, 5.35], [1.984, 3.806, 10.694], [9.657, 9.415, 1.203], [10.083, 10.064, 5.265], [1.444, 1.099, 4.124], [4.956, 6.703, 8.812], [7.052, 3.933, 5.092], [5.993, 9.414, 9.099], [3.137, 10.055, 8.144], [8.868, 3.532, 7.586], [7.676, 6.492, 3.276], [9.916, 4.166, 0.937], [4.261, 4.731, 6.439]]}}, "run_times": ["a learned potential's quench at 7 K/ps in LAMMPS, 4 melts to a run, 4 runs (399 atoms): 3,177 to 3,825 s each on 4 vCPUs (AMD EPYC).", "a learned potential's quench of 6 small cells in LAMMPS (82 atoms): 244 s on 4 vCPUs (AMD EPYC).", "r²SCAN relaxation, 6 runs (82 atoms): 22 to 62 s each on 16 vCPUs (AMD EPYC).", "r²SCAN single point, 6 runs (82 atoms): 7 to 12 s each on 16 vCPUs (AMD EPYC).", "HSE06 single point, 6 runs (82 atoms): 16 to 23 s each on 16 vCPUs (AMD EPYC)."]}